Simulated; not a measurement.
{"step": "C2H5* → CH3* + CH2*", "face": "NbSi₂(10-12)", "method": "r²SCAN+rVV10 single points in two plane-wave PAW programs, our DFT code and VASP 6.6.1 (at 600 eV, mostly on its GW or hard potentials, with real-space projectors and from a rough start in RPBE), on a saddle and the minima on its two sides, as rev-vdW-DF2 made them from a learned potential's path. They share the slab of 87 atoms, the k-mesh and the smearing. Both values are without spin, so that they can be compared. rev-vdW-DF2 found no moment at the saddle, though r²SCAN may have a lower, magnetic state. The minima needn't be the lowest states of the reactants and products, and a star marks what is adsorbed. This tests the programs, and says nothing of the functional's own error.", "bonded": {"before": "C to 1 Nb and 1 Si; H to 1 Nb", "top": "C to 1 Nb and 1 Si; C to 1 Nb", "after": "C to 1 Nb and 1 Si; C to 1 Nb"}, "top_above_the_minimum_before_it_eV": {"our DFT code": 1.887, "VASP": 1.882, "difference": "0.005 eV, 0.3% of their mean size"}, "top_above_the_minimum_after_it_eV": {"our DFT code": 0.663, "VASP": 0.661, "difference": "0.002 eV, 0.3% of their mean size"}, "run_times": ["r²SCAN+rVV10 single point on a slab in our DFT code, with a search for lower electronic states, 3 runs (94 atoms): 161 to 476 s each on 16 vCPUs (AMD EPYC, Intel Xeon)."]}